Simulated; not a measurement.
{"film": "amorphous In–Ga–Zn oxide (In:Ga:Zn = 4:2:3)", "defect": "one H in an oxygen vacancy", "series": "Single H atoms in oxygen vacancies in amorphous In–Ga–Zn oxide (In:Ga:Zn = 4:2:3), from site to site", "method": "Plane-wave PAW DFT in our DFT code, at the one k-point (¼, ¼, ¼) and at the film's own fixed lattice. r²SCAN found the structures, with the middle of a smooth cutoff at 330 eV in the searches and then at 540 eV. HSE06, DD-PBE0 and HISS are single points at those structures, at 510 eV. DD-PBE0 has 1/ε∞ = 0.267 of exact exchange, by the film's calculated ε∞, and HISS is a double range-separated hybrid. An even number of electrons was relaxed without spin, and then tested for a lower magnetic state in r²SCAN, but in the hybrids only at saddles with a narrow gap. \"HSE06, relaxed\" is no single point, but has each structure converged again in HSE06. At each charge DFT relaxed starting structures about the site, and for a full shell that stayed there a learned potential proposed more. The lowest form at the site was taken, which needn't be the lowest in the cell. Where hops were searched, it then settled, step by step, into any lower minimum that it reaches with its electrons kept, either over less than 0.2 eV or, if that minimum is no hop away, by a way no higher than its lowest hop. Values are for the settled form unless they say otherwise. Only forms with the H on metal were searched, and a hydroxyl beside trapped electrons may lie lower. Further electrons count as the defect's if a metal within 4.2 Å of the H has a good share of them, so their trap may be a new bond beside it. Some starts at −1 moved metals or an O by 1 to 3 Å to make room for one, and how fast such a form arises is unknown. The learned potential followed up only the first round of those starts, and only where that gave a new or lower form. A hop moves an O or H by over 1.5 Å to another site, or changes what an H is bonded to. It keeps any trapped electrons at every minimum and saddle on its way, and in r²SCAN has a barrier back of at least 0.15 eV. Its barrier is r²SCAN's highest saddle over the start, with no zero-point energy or correction for images. Where it has several, those within 0.1 eV of that one were tested too, and some lower ones, as where its prefactor is large. Its rate adds the waiting time over any of them that lengthens the wait by a quarter or more in some method. An untested one may still be the slowest. A rate is along that one way, and counts no time in any minimum but the start. A hop's end may fall further. A single hop may be undone, so these aren't the activation energies of diffusion. Climbing-image nudged elastic bands (NEBs) ran towards the likeliest neighbouring minima. A saddle was sought at each hump, and any that converged was relaxed down both sides, until saddles, or NEBs with no hump, joined the two ends, or a few rounds had run. The lowest hops found are given, with each sort of end in turn. Rates are from harmonic transition-state theory with quantum modes and no thermal expansion, times Skodje and Truhlar's tunnelling factor for a parabolic barrier. A prefactor is one saddle's rate divided by exp(−barrier/kT), so it includes the zero-point energy, which the barrier leaves out. Every method's rate has r²SCAN's prefactor, in which any other mode within 15 cm⁻¹ of zero counts as 15. The modes are the whole cell's, at the lower cutoff. Structures and charges are r²SCAN's. In, Ga and Zn count as bonded to O within 2.65, 2.35 and 2.5 Å, and to H within 2.45, 2.2 and 2.25. A bond to O is broken or made if it passes that by 0.15 Å on both sides. Coordinates are in Å from the O, the vacant site, the H or the middle of two H.", "film's_making": "The film is modelled by 6 cubic, periodic and stoichiometric cells of 168 atoms, with no surface and no hydrogen of their own. A learned potential cooled each from a melt, at 10 K/ps from 1,900 to 700 K, at no pressure. 2 more of this film's cells were dropped for beginning to crystallise. r²SCAN relaxed the cells to zero pressure, though a cube keeps a shear stress of about 1 GPa, and aged them: it put a vacancy (neutral, and +2) or a proton at each O, or a hydride beside each metal atom, relaxed, undid that and relaxed again, and kept any form that was over 0.04 eV lower with no O–O or metal–metal bond. A wider search can still find lower ones. A sputtered or ALD film isn't made so, and its structure may differ.", "known_errors": "At 34 sites r²SCAN's search was repeated with twice the effort and another seed. Of their 50 lowest barriers, 37 stayed within 0.05 eV. The rest moved by a median of 24%, and three several-fold, mostly as the defect began in another form. At the full cutoff and with opposite finite differences, 12 hops' r²SCAN prefactors moved by 0.08 of a decade (root mean square; 20%), but the harmonic approximation itself wasn't tested. Converged again in cells eight times as large, in r²SCAN at the lower cutoff, 61 barriers moved by 0.10 eV (root mean square; 12% of their mean), and most where the defect rearranges the film widely. Nine more had saddles whose filled level lay over r²SCAN's conduction edge or within 0.3 eV of it, and at least four of those ionised. Even with their electrons kept at the defect, the nine fell by 25% on average (17% in HSE06 at those structures), and two by over 75%. At the same structures, 31 r²SCAN barriers differed in VASP by 0.05 eV (root mean square; 6%). Against the RPA at the same structures, 36 barriers of defects with H were on average 12% lower in r²SCAN, and 7 to 8% in HSE06 and DD-PBE0, while HISS's scattered by 12%. For 24 of bare vacancies, the root mean square difference was 5% in HSE06 and DD-PBE0, 10% in r²SCAN and 14% in HISS.", "lab_check": "We found no measured barrier or rate that is known to be this defect's, so these values are unchecked. Models of films' anneals and transistors' drift that were built on like calculations have missed their tests against measurements.", "cell": {"atoms": "In32 Ga16 Zn24 O96", "side_Å": 12.93, "film's_density_g/cm³": 6.04}, "site": "cell 2, site 73 (In2Zn2), an O that was chosen at random, apart from its cell's others", "charges": [{"charge": "+1", "start": {"vacant_O_site_in_the_perfect_film": {"its_metals_(and_how_many_O_each_has)": "Zn at 2.09 Å (5 O), In at 2.10 Å (5 O), Zn at 2.13 Å (4 O), In at 2.14 Å (6 O)", "Bader_charge_e": -1.27, "electron's_potential_energy_over_the_mean_at_O_eV": -0.23}, "hydrogen_is": "H on metal", "hydrogen": [{"nearest_O_Å": 2.769, "its_metals": "In at 1.89 Å (4 O), In at 2.00 Å (5 O)", "Bader_charge_e": -0.45}]}, "search": "36 relaxations at neighbouring places, 25 NEBs and 34 saddles", "hops": [{"hop": "from H on metal to a hydroxyl", "saddles_on_the_way": 2, "H_moves_Å": [2.05], "film's_change": {"furthest_move": "Zn by 1.03 Å", "move_over_0.5_Å": "1 Zn, 1 O and 1 Ga", "bonds_broken": "1 Ga–O and 2 Zn–O", "bonds_made": "1 Ga–O and 2 Zn–O"}, "saddle": {"its_unstable_mode_moves_most": "H", "hydrogen": [{"nearest_O_Å": 1.485, "its_metals": "In at 2.04 Å (3 O), In at 2.29 Å (5 O)", "Bader_charge_e": -0.03}], "atoms_within_3.5_Å_of_the_moving_H_xyz": "H 0.00 0.00 0.00; O -0.57 -1.02 -0.91; In 1.71 0.18 1.09; In 0.34 2.11 -0.83; Ga 0.55 -2.46 -0.44; O 1.94 0.88 -1.69; Ga -0.94 -0.23 -2.60; O 1.91 -1.91 0.69; O -0.93 1.55 -2.37; Zn -2.48 -0.02 1.67; O -0.52 -2.83 1.24; Zn -2.57 -1.80 -1.03; O -2.86 1.52 0.65", "imaginary_wavenumber_cm⁻¹": 1206}, "end": {"hydrogen_is": "a hydroxyl", "hydrogen": [{"nearest_O_Å": 0.976, "next_O_Å": 2.69, "between_those_O_Å": 2.76, "nearest_O's_metals": "Ga at 1.94 Å (5 O), Ga at 1.98 Å (4 O), Zn at 2.20 Å (4 O)", "Bader_charge_e": 0.56}], "trapped_electrons": {"of_the_highest_filled_level": "In with 3 O has 20% (and gains 0.68 e), In with 5 O has 13% (and gains 0.42 e)", "closest_of_those_metals": "In–In at 2.86 Å, against 3.25 in the perfect film"}}, "end_over_the_start_eV": {"r²SCAN": 0.13, "HSE06": 0.05, "DD-PBE0": 0.05, "HISS": 0.05, "HSE06, relaxed": 0.06}, "barrier_eV": {"r²SCAN": 1.05, "HSE06": 1.08, "DD-PBE0": 1.1, "HISS": 1.18, "HSE06, relaxed": 1.1}, "barrier's_range_across_methods": {"eV": 0.13, "percent_of_their_mean": 12}, "zero-point_change_eV": -0.03, "rates": {"100 °C": {"prefactor_THz": 45.0, "log10_of_the_rate_per_second": {"r²SCAN": -0.5, "HSE06": -1.0, "DD-PBE0": -1.2, "HISS": -2.2, "HSE06, relaxed": -1.2}, "range_in_decades": 1.7, "H's_rate_over_D's": 3.3}, "250 °C": {"prefactor_THz": 20.0, "log10_of_the_rate_per_second": {"r²SCAN": 3.2, "HSE06": 2.9, "DD-PBE0": 2.7, "HISS": 2.0, "HSE06, relaxed": 2.7}, "range_in_decades": 1.2, "H's_rate_over_D's": 2.0}, "400 °C": {"prefactor_THz": 15.0, "log10_of_the_rate_per_second": {"r²SCAN": 5.3, "HSE06": 5.1, "DD-PBE0": 5.0, "HISS": 4.4, "HSE06, relaxed": 5.0}, "range_in_decades": 1.0, "H's_rate_over_D's": 1.7}}}, {"hop": "from H on metal to a hydroxyl", "saddles_on_the_way": 1, "H_moves_Å": [3.04], "film's_change": {"furthest_move": "O by 0.49 Å", "bonds_broken": "1 In–O"}, "saddle": {"its_unstable_mode_moves_most": "H", "hydrogen": [{"nearest_O_Å": 1.493, "its_metals": "In at 1.99 Å (3 O), In at 2.01 Å (4 O)", "Bader_charge_e": -0.1}], "atoms_within_3.5_Å_of_the_moving_H_xyz": "H 0.00 0.00 0.00; O 0.58 1.38 -0.03; In 0.67 -1.84 0.34; In -0.89 -0.17 -1.80; O 2.55 -1.25 -0.18; Ga 1.26 2.04 1.57; O 0.80 -1.34 -2.42; Ga 1.29 2.03 -1.62; O -2.47 1.26 -1.33; O 0.67 -1.81 2.44; O -0.18 1.68 -2.78; Ga 2.50 -0.84 -1.96; Zn -1.02 -1.27 3.04", "imaginary_wavenumber_cm⁻¹": 1151}, "end": {"hydrogen_is": "a hydroxyl", "hydrogen": [{"nearest_O_Å": 1.014, "next_O_Å": 1.64, "between_those_O_Å": 2.64, "nearest_O's_metals": "Ga at 1.91 Å (4 O), Ga at 1.93 Å (4 O)", "Bader_charge_e": 0.63}], "trapped_electrons": {"of_the_highest_filled_level": "In with 3 O has 19% (and gains 0.64 e), In with 4 O has 15% (and gains 0.50 e)", "closest_of_those_metals": "In–In at 2.83 Å, against 3.25 in the perfect film"}}, "end_over_the_start_eV": {"r²SCAN": -0.19, "HSE06": -0.25, "DD-PBE0": -0.23, "HISS": -0.08, "HSE06, relaxed": -0.26}, "barrier_eV": {"r²SCAN": 1.11, "HSE06": 1.14, "DD-PBE0": 1.16, "HISS": 1.32, "HSE06, relaxed": 1.13}, "barrier's_range_across_methods": {"eV": 0.21, "percent_of_their_mean": 18}, "zero-point_change_eV": -0.06, "rates": {"100 °C": {"prefactor_THz": 230.0, "log10_of_the_rate_per_second": {"r²SCAN": -0.7, "HSE06": -1.0, "DD-PBE0": -1.3, "HISS": -3.4, "HSE06, relaxed": -0.9}, "range_in_decades": 2.8, "H's_rate_over_D's": 2.9}, "250 °C": {"prefactor_THz": 110.0, "log10_of_the_rate_per_second": {"r²SCAN": 3.3, "HSE06": 3.1, "DD-PBE0": 2.8, "HISS": 1.3, "HSE06, relaxed": 3.1}, "range_in_decades": 2.0, "H's_rate_over_D's": 1.9}, "400 °C": {"prefactor_THz": 80.0, "log10_of_the_rate_per_second": {"r²SCAN": 5.6, "HSE06": 5.4, "DD-PBE0": 5.2, "HISS": 4.0, "HSE06, relaxed": 5.4}, "range_in_decades": 1.5, "H's_rate_over_D's": 1.7}}}, {"hop": "from H on metal to a hydroxyl", "saddles_on_the_way": 1, "H_moves_Å": [2.68], "film's_change": {"furthest_move": "O by 0.71 Å", "move_over_0.5_Å": "2 O and 2 Zn", "bonds_broken": "2 Zn–O", "bonds_made": "2 Zn–O"}, "saddle": {"its_unstable_mode_moves_most": "H", "hydrogen": [{"nearest_O_Å": 1.493, "its_metals": "In at 2.04 Å (5 O), Zn at 2.05 Å (5 O)", "Bader_charge_e": -0.07}], "atoms_within_3.5_Å_of_the_moving_H_xyz": "H 0.00 0.00 0.00; O -1.49 0.09 0.11; In 1.09 0.93 -1.45; Zn -0.75 -1.83 0.54; In -1.43 2.11 0.67; O -0.56 2.37 -1.25; In 2.61 -0.90 0.33; O 0.09 -2.34 -1.56; O -0.63 -1.24 2.45; O -0.11 0.32 -3.04; Zn 0.97 -0.33 3.14; O 2.55 2.21 -0.06; Zn -1.64 1.40 -2.61; O 2.74 -0.44 -2.13", "imaginary_wavenumber_cm⁻¹": 1303}, "end": {"hydrogen_is": "a hydroxyl", "hydrogen": [{"nearest_O_Å": 0.972, "next_O_Å": 2.3, "between_those_O_Å": 3.25, "nearest_O's_metals": "Zn at 2.13 Å (5 O), In at 2.21 Å (4 O), In at 2.35 Å (6 O)", "Bader_charge_e": 0.56}], "trapped_electrons": {"of_the_highest_filled_level": "In with 3 O has 23% (and gains 0.72 e), In with 5 O has 13% (and gains 0.39 e)", "closest_of_those_metals": "In–In at 2.84 Å, against 3.25 in the perfect film"}}, "end_over_the_start_eV": {"r²SCAN": -0.46, "HSE06": -0.52, "DD-PBE0": -0.52, "HISS": -0.43, "HSE06, relaxed": -0.5}, "barrier_eV": {"r²SCAN": 1.47, "HSE06": 1.66, "DD-PBE0": 1.71, "HISS": 2.05, "HSE06, relaxed": 1.66}, "barrier's_range_across_methods": {"eV": 0.58, "percent_of_their_mean": 34}, "zero-point_change_eV": -0.12, "rates": {"100 °C": {"prefactor_THz": 9100.0, "log10_of_the_rate_per_second": {"r²SCAN": -3.8, "HSE06": -6.4, "DD-PBE0": -7.2, "HISS": -11.7, "HSE06, relaxed": -6.5}, "range_in_decades": 7.9, "H's_rate_over_D's": 4.1}, "250 °C": {"prefactor_THz": 2300.0, "log10_of_the_rate_per_second": {"r²SCAN": 1.2, "HSE06": -0.6, "DD-PBE0": -1.1, "HISS": -4.4, "HSE06, relaxed": -0.7}, "range_in_decades": 5.6, "H's_rate_over_D's": 2.2}, "400 °C": {"prefactor_THz": 1400.0, "log10_of_the_rate_per_second": {"r²SCAN": 4.2, "HSE06": 2.7, "DD-PBE0": 2.3, "HISS": -0.2, "HSE06, relaxed": 2.7}, "range_in_decades": 4.4, "H's_rate_over_D's": 1.8}}, "notes": ["Its prefactor is unusually large, as the modes are much softer at the saddle. The harmonic rate may be too high."]}]}], "note_on_the_runs": "A run of rough relaxations has up to four, with the time of all and the steps of the longest.", "run_times": ["rough r²SCAN relaxations of a search, in our DFT code, 9 runs (168 atoms): 304 to 635 s each on 8 vCPUs (AMD EPYC).", "rough r²SCAN bands, with their saddles and descents, in our DFT code, 25 runs (168 atoms): 166 to 1,873 s each on 8 vCPUs (AMD EPYC, Intel Xeon).", "r²SCAN saddle search and single point, in our DFT code, 3 runs (168 atoms): 248 to 304 s each on 8 vCPUs (AMD EPYC).", "single points in HSE06, DD-PBE0, HISS, with the search for lower states, in our DFT code, 5 runs (168 atoms): 38 to 60 s each on one H200.", "HSE06 saddle search and single point, in our DFT code, 3 runs (168 atoms): 33 to 42 s each on one H200.", "r²SCAN relaxation and single point, in our DFT code, 3 runs (168 atoms): 168 to 235 s each on 8 vCPUs (AMD EPYC).", "HSE06 relaxation and single point, in our DFT code, 3 runs (168 atoms): 21 to 23 s each on one H200.", "the whole cell's rough r²SCAN force constants, by finite differences, in our DFT code, 4 runs (168 atoms): 185 to 207 s each on one H200.", "single points in HSE06, DD-PBE0, HISS, with the search for lower states, in our DFT code (168 atoms): 51 s on one H100."]}